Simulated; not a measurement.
{"formula": "SrCaZnAs2", "space_group": "Cmc2_1", "property": "Seebeck coefficient against doping and temperature", "of": {"carriers": "electrons"}, "method": {"name": "Boltzmann equation at a constant relaxation time, on r²SCAN's bands with spin–orbit coupling and without rVV10", "program": "The DFT code and BoltzTraP2 26.3.1", "known_error": "In our tests on 18 doped crystals with gaps under 1 eV in r²SCAN, it missed 76 measured coefficients by 24 μV/K in the median, and nine in ten by under 100. Our checks add no k-points between the lines that a note describes, so a value can occasionally be off by several times what they show, above all where many bands cross near an edge, as in a supercell."}, "notes": ["Each mass is that of one parabolic band with as many electrons and the same conductivity or Seebeck coefficient. Those are of the electrons alone, and count the undoped crystal's own among them.", "The values without an axis are for grains of all orientations side by side.", "While one sign of carrier conducts, the coefficient depends on how the relaxation time changes with energy, and not on its length. The second set of values has scattering in proportion to the density of states, which in doped crystals missed measurements by more, nearly always falling short, and sometimes had the wrong sign.", "Doping only moves the Fermi level in the static crystal's bands, which is crude at 10²¹ per cm³. Phonon drag and polarons are left out, and whether the crystal can be so doped or so heated isn't calculated."], "caution": "Some of these results are doubtful; see the notes after them.", "values": {"net_doping_per_cm3": [1e+18, 1e+19, 1e+20, 1e+21], "seebeck_coefficient_microvolt_per_K": {"300 K": [-396, -208, -74, null], "600 K": [-496, -301, -131, null], "900 K": [-543, -359, -177, -71]}, "seebeck_coefficient_with_scattering_by_density_of_states_microvolt_per_K": {"300 K": [-346, -160, -34, null], "600 K": [-434, -240, -80, null], "900 K": [-481, -292, -116, 10]}, "seebeck_coefficient_by_axis_microvolt_per_K": {"a": {"300 K": [-396, -207, -73, null], "600 K": [-495, -300, -131, null], "900 K": [-548, -359, -177, -63]}, "b": {"300 K": [-390, -200, -49, null], "600 K": [-470, -274, -94, null], "900 K": [-497, -327, -149, -140]}, "c": {"300 K": [-402, -214, -90, null], "600 K": [-512, -317, -144, null], "900 K": [-545, -371, -184, -72]}}, "conductivity_over_relaxation_time_1e18_per_ohm_m_s": {"300 K": [0.085, 0.84, 7.7, null], "600 K": [0.079, 0.79, 7.3, null], "900 K": [0.074, 0.73, 6.8, 45]}, "conductivity_over_relaxation_time_by_axis_1e18_per_ohm_m_s": {"a": {"300 K": [0.19, 1.9, 17, null], "600 K": [0.17, 1.7, 16, null], "900 K": [0.16, 1.6, 15, 99]}, "b": {"300 K": [0.026, 0.25, 1.9, null], "600 K": [0.021, 0.21, 1.6, null], "900 K": [0.018, 0.17, 1.4, 9.6]}, "c": {"300 K": [0.041, 0.41, 4.4, null], "600 K": [0.042, 0.42, 4.4, null], "900 K": [0.043, 0.42, 4.1, 27]}}, "undoped_seebeck_coefficient_microvolt_per_K": {"600 K": -217, "900 K": -173}, "undoped_seebeck_coefficient_with_scattering_by_density_of_states_microvolt_per_K": {"600 K": -352, "900 K": -305}, "undoped_seebeck_coefficient_by_axis_microvolt_per_K": {"a": {"600 K": -484, "900 K": -360}, "b": {"600 K": 206, "900 K": 192}, "c": {"600 K": 185, "900 K": 91}}, "undoped_conductivity_over_relaxation_time_1e18_per_ohm_m_s": {"600 K": 0.00028, "900 K": 0.013}, "undoped_conductivity_over_relaxation_time_by_axis_1e18_per_ohm_m_s": {"a": {"600 K": 0.00051, "900 K": 0.024}, "b": {"600 K": 0.00011, "900 K": 0.0047}, "c": {"600 K": 0.00022, "900 K": 0.01}}, "undoped_carriers_of_each_sign_per_cm3": {"600 K": 2200000000000000.0, "900 K": 1.1e+17}, "fermi_level_above_the_conduction_band_bottom_eV": {"300 K": [-0.05, 0.02, 0.15, null], "600 K": [-0.17, -0.04, 0.13, null], "900 K": [-0.3, -0.12, 0.1, 0.48]}, "conductivity_mass_in_electron_masses": {"300 K": [0.33, 0.34, 0.37, null], "600 K": [0.36, 0.36, 0.39, null], "900 K": [0.39, 0.39, 0.41, 0.63]}, "seebeck_mass_in_electron_masses": {"300 K": [0.47, 0.48, 0.55, null], "600 K": [0.51, 0.51, 0.54, null], "900 K": [0.54, 0.54, 0.56, 0.81]}, "highest_power_factor_over_relaxation_time_1e10_W_per_m_K2_s": {"300 K": 4.3, "600 K": 13, "900 K": 22}, "doping_at_that_power_factor_per_cm3": {"300 K": 6e+19, "600 K": 9e+19, "900 K": 1e+21}, "seebeck_coefficient_at_that_power_factor_microvolt_per_K": {"300 K": -93, "600 K": -136, "900 K": -71}, "with_a_coefficient_of_at_least_100_microvolt_per_K": {"highest_power_factor_over_relaxation_time_1e10_W_per_m_K2_s": {"300 K": 4.3, "900 K": 22}, "doping_at_that_power_factor_per_cm3": {"300 K": 5e+19, "900 K": 2e+20}, "seebeck_coefficient_at_that_power_factor_microvolt_per_K": {"300 K": -102, "900 K": -139}}, "gap_of_these_bands_eV": 0.98}, "structure": {"cell": {"a": 4.261, "b": 16.57, "c": 6.993}, "sites": [["Sr", "4a", 0, 0.2024, 0], ["Ca", "4a", 0, 0.025, 0.3083], ["Zn", "4a", 0, 0.408, 0.1511], ["As", "4a", 0, 0.1641, 0.5573], ["As", "4a", 0, 0.44, 0.5195]], "relaxed_in": "r²SCAN+rVV10", "starting_structure": "a guess, made by putting other elements into another crystal's structure, and relaxing or resizing it with learned potentials"}, "ground_state": {"method": "r²SCAN+rVV10", "program": "dft", "energy_above_hull_meV_per_atom": 0, "magnetic_order": "none"}, "notes_on_the_results": {"notes": ["The undoped crystal's own electrons and holes change the coefficient by 10 μV/K or more up to 10¹⁸ per cm³ at 900 K, and the second set's often at heavier doping and lower temperature too. Those values hang on the gap, and on giving electrons and holes the same relaxation time. r²SCAN usually makes a gap too narrow. HSE06 gives these bands a gap of 1.24 eV.", "The bands have a gap of 0.98 eV, against a gap of 1.07 eV without spin–orbit coupling.", "Within 0.3 eV of their bottom, the conduction bands have minima at the zone-boundary point k = (0, 1, 0) (one valley) and at Γ (one valley, 0.13 eV higher). Here k is in the reciprocal axes of the conventional cell. Valleys with a barrier of under 15 meV between them count as one. Where two bands cross, the interpolation can make the crossing look like a valley.", "The sums count the calculated bands' states within 1.2 eV of the band edges, with BoltzTraP2's limit on the Fermi function's argument (fd._FD_XMAX) set to 60. For the second set, our script finds the mean squared velocity at each energy in bins of 0.005 meV, on up to eight randomly shifted k-meshes.", "BoltzTraP2 interpolated the bands from 347 k-points that symmetry leaves distinct, and misses further points near the edges by about 1 meV. The crystal's lattice planes lie up to 8.3 Å apart, so each k-point near a band edge was put on a line of 12 across the zone, at right angles to those planes. As a check, the sums were repeated with lines of half as many, and with a Fourier series that is smoother from one line to the next, each time with other random shifts. That changes the given tables of Seebeck coefficients and conductivities by 4% or less, with a coefficient's size taken as at least 86 μV/K and at most 500.", "The undoped values hang on the gap, and the coefficient above all on the assumption that electrons and holes have the same relaxation time. At 600 K they hold only for a perfect crystal, since a real one's defects can outnumber so few carriers. At 300 K so few carriers cross the gap that they aren't given.", "A null Seebeck coefficient at one doping is where the Fermi level would lie over 0.5 eV beyond the gap, which wasn't calculated.", "The highest power factor is sought among the dopings of 10¹⁷ to 10²¹ per cm³ that give the coefficient the carriers' own sign, and leave the Fermi level within 0.5 eV of the gap. At 900 K it is still rising at one of those limits. At 300 and 900 K its coefficient is under 100 μV/K in size, so the carriers' own conduction of heat would leave a poor thermoelectric.", "The remaining notes are on the crystal's structure and ground state.", "At its size, the gap in r²SCAN+rVV10 is typically 20 to 40% too narrow, by our tests, and can be under half the real one."]}, "run_times": {"this_property": ["r²SCAN single point, 2 runs (10 atoms): 14 s (48 k-points) and 22 s (162 k-points) on 4 vCPUs (AMD EPYC).", "r²SCAN single point with band energies, 2 runs (10 atoms, 48 k-points): 11 s (bands at 8 k-points) and 29 s (bands at 67 k-points) on 4 vCPUs (AMD EPYC).", "r²SCAN+SOC single point with band energies, 4 runs (10 atoms, 48 k-points): from 14 s (bands at 7 k-points) to 46 s (bands at 90 k-points) on 16 vCPUs (AMD EPYC), summing to 2.1 min.", "r²SCAN+SOC single point with band energies (10 atoms, 48 k-points, bands at 167 k-points): 2.9 min on 16 vCPUs (Intel Xeon).", "BoltzTraP2, band interpolation and Boltzmann transport, 3 runs (10 atoms, 18 bands): from 40 s (347 irreducible k-points) to 57 s (258 irreducible k-points) on 4 vCPUs (AMD EPYC), summing to 2.5 min.", "BoltzTraP2, band interpolation and search for valleys (10 atoms, 18 bands, 186 irreducible k-points): 9 s on 4 vCPUs (AMD EPYC).", "Together these used 96 vCPU-minutes."]}}